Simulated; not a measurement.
{"film": "amorphous Ga–Sn–Zn oxide (Ga:Sn:Zn = 1:2:4)", "defect": "an oxygen vacancy", "series": "Oxygen vacancies in amorphous Ga–Sn–Zn oxide (Ga:Sn:Zn = 1:2:4), from site to site", "method": "Plane-wave PAW DFT in our DFT code, at the one k-point (¼, ¼, ¼) and at the film's own fixed lattice. r²SCAN found the structures, with the middle of a smooth cutoff at 330 eV in the searches and then at 540 eV. HSE06, DD-PBE0 and HISS are single points at those structures, at 510 eV. DD-PBE0 has 1/ε∞ = 0.275 of exact exchange, by the film's calculated ε∞, and HISS is a double range-separated hybrid. An even number of electrons was relaxed without spin, and then tested for a lower magnetic state in r²SCAN, but in the hybrids only at saddles with a narrow gap. \"HSE06, relaxed\" is no single point, but has each structure converged again in HSE06. At each charge DFT relaxed starting structures about the site, and for a full shell that stayed there a learned potential proposed more. The lowest form at the site was taken, which needn't be the lowest in the cell. Where hops were searched, it then settled, step by step, into any lower minimum that it reaches with its electrons kept, either over less than 0.2 eV or, if that minimum is no hop away, by a way no higher than its lowest hop. Values are for the settled form unless they say otherwise. A vacancy lies at that O site of the perfect film which is left over when all O are matched to those by the least movement, so it can move while trapped electrons stay on some of the same metals. An ionised one often settles at another site, and its main level then includes that move. Annealing, which wasn't done, would let an ionised one find lower sites and the glass close up further about it, and so raise its levels. Where no other start held two electrons, some moved metals or an O by 1 to 3 Å to make room for them, and how fast such a form arises is unknown. A hop moves an O or H by over 1.5 Å to another site, or changes what an H is bonded to. It keeps any trapped electrons at every minimum and saddle on its way, and in r²SCAN has a barrier back of at least 0.15 eV. Its barrier is r²SCAN's highest saddle over the start, with no zero-point energy or correction for images. Where it has several, those within 0.1 eV of that one were tested too, and some lower ones, as where its prefactor is large. Its rate adds the waiting time over any of them that lengthens the wait by a quarter or more in some method. An untested one may still be the slowest. A rate is along that one way, and counts no time in any minimum but the start. A hop's end may fall further. A single hop may be undone, so these aren't the activation energies of diffusion. Climbing-image nudged elastic bands (NEBs) ran towards the likeliest neighbouring minima. A saddle was sought at each hump, and any that converged was relaxed down both sides, until saddles, or NEBs with no hump, joined the two ends, or a few rounds had run. The lowest hops found are given, with each sort of end in turn. Rates are from harmonic transition-state theory with quantum modes and no thermal expansion, times Skodje and Truhlar's tunnelling factor for a parabolic barrier. A prefactor is one saddle's rate divided by exp(−barrier/kT), so it includes the zero-point energy, which the barrier leaves out. Every method's rate has r²SCAN's prefactor, in which any other mode within 15 cm⁻¹ of zero counts as 15. The modes are the whole cell's, at the lower cutoff. Structures and charges are r²SCAN's. A metal counts as bonded to O and to H within 2.35 and 2.2 Å for Ga, 2.6 and 2.35 Å for Sn and 2.5 and 2.25 Å for Zn. A bond to O is broken or made if it passes that by 0.15 Å on both sides. Coordinates are in Å from the O, the vacant site, the H or the middle of two H.", "film's_making": "The film is modelled by 6 cubic and periodic cells of 165 atoms, with no surface and no hydrogen of their own. They're fully oxidised (Ga at +3, Sn at +4, Zn at +2), so no cation dopes them, and they have no carriers. A learned potential cooled each from a melt, at 30 K/ps from 1,900 to 700 K, at no pressure. Its cations began mixed at random, and cells so small can't show whether they would separate. r²SCAN relaxed the cells to zero pressure, though a cube keeps a shear stress, mostly of 1 to 2 GPa, and aged them: it put a vacancy (neutral, and +2) or a proton at each O, or a hydride beside each metal atom, relaxed, undid that and relaxed again, and kept forms that were over 0.04 eV lower with no O–O or metal–metal bond. A wider search can still find lower ones. A sputtered or ALD film isn't made so, and its structure may differ.", "known_errors": "A random sample of defects was repeated, across some tens of amorphous oxides of In or Sn with various other cations. At the same structures, 55 r²SCAN barriers differed in VASP by 0.04 eV (root mean square; 5% of their mean). Against the RPA at the same structures, 227 barriers differed by 14% of their mean in r²SCAN, 8% in HSE06, 7% in DD-PBE0 and 18% in HISS (root mean squares). On average r²SCAN's were 7% lower, and HISS's 7% higher. The following tests are of the same methods in amorphous In–Ga–Zn oxides, and not in this film. At 34 sites r²SCAN's search was repeated with twice the effort and another seed. Of their 50 lowest barriers, 37 stayed within 0.05 eV. The rest moved by a median of 24%, and three several-fold, mostly as the defect began in another form. At the full cutoff and with opposite finite differences, 12 hops' r²SCAN prefactors moved by 0.08 of a decade (root mean square; 20%), but the harmonic approximation itself wasn't tested. Converged again in cells eight times as large, in r²SCAN at the lower cutoff, 61 barriers moved by 0.10 eV (root mean square; 12% of their mean), and most where the defect rearranges the film widely. Nine more had saddles whose filled level lay over r²SCAN's conduction edge or within 0.3 eV of it, and at least four of those ionised. Even with their electrons kept at the defect, the nine fell by 25% on average (17% in HSE06 at those structures), and two by over 75%. ", "lab_check": "Nothing that this method gives for defects in this film has been checked against measurements. Against six measured amorphous oxides with Sn or Mg, HSE06's gaps were on average 31% too narrow, and HISS's and DD-PBE0's 12 and 15% off (root mean squares). What follows is of the same method in oxides of In, Ga and Zn alone. We found no measured barrier or rate that is known to be this defect's, so these values are unchecked. Models of films' anneals and transistors' drift that were built on like calculations have missed their tests against measurements.", "cell": {"atoms": "Ga10 Sn20 Zn40 O95", "side_Å": 12.71, "film's_density_g/cm³": 5.86}, "site": "cell 4, site 130 (Ga2Sn), an O that was chosen at random, apart from its cell's others", "charges": [{"charge": "+2", "start": {"vacant_O_site_in_the_perfect_film,_which_isn't_the_chosen_one": {"its_metals_(and_how_many_O_each_has)": "Zn at 1.93 Å (5 O), Zn at 2.02 Å (4 O), Sn at 2.03 Å (6 O), Zn at 2.24 Å (5 O)", "Bader_charge_e": -1.29, "electron's_potential_energy_over_the_mean_at_O_eV": 0.28}}, "search": "12 relaxations at neighbouring places, 25 NEBs and 20 saddles", "hops": [{"hop": "the vacancy moves", "saddles_on_the_way": 1, "film's_change": {"furthest_move": "O by 3.47 Å", "move_over_0.5_Å": "6 O, 3 Zn and 1 Sn", "bonds_broken": "2 Sn–O and 6 Zn–O", "bonds_made": "5 Zn–O"}, "saddle": {"its_unstable_mode_moves_most": "O", "moving_O's_metals": "Sn at 1.96 Å (5 O), Zn at 1.97 Å (4 O), Zn at 2.03 Å (4 O), Sn at 2.58 Å (6 O)", "atoms_within_3.5_Å_of_the_moving_O_xyz": "O 0.00 0.00 0.00; Sn 0.82 1.75 0.31; Zn 0.18 -1.58 -1.15; Zn -1.25 -0.54 1.50; O -2.20 -1.04 -0.22; O -1.35 2.03 0.51; Sn -2.25 0.86 -0.92; O 2.61 0.81 0.29; O 1.59 -0.91 -2.28; O 0.80 -2.98 0.11; Zn 3.07 -1.02 0.75; O -0.53 -1.66 2.89; O 0.72 2.59 2.08", "imaginary_wavenumber_cm⁻¹": 82}, "end": {"metals_about_the_emptied_site": "Sn2Zn"}, "end_over_the_start_eV": {"r²SCAN": 1.06, "HSE06": 1.07, "DD-PBE0": 1.06, "HISS": 1.05, "HSE06, relaxed": 1.05}, "barrier_eV": {"r²SCAN": 1.43, "HSE06": 1.45, "DD-PBE0": 1.47, "HISS": 1.58, "HSE06, relaxed": 1.45}, "barrier's_range_across_methods": {"eV": 0.15, "percent_of_their_mean": 10}, "repeats": [{"method": "Exact exchange with RPA correlation in our DFT code, on r²SCAN's orbitals, with a screening cutoff of 200 eV and at the same k-point and structures. The program warns of so coarse a mesh, but in one InGaZnO₄ cell a 2×2×2 one moved a level and two barriers by under 0.01 eV (about 1% of a barrier).", "barrier_eV": 1.36}], "zero-point_change_eV": -0.02, "rates": {"100 °C": {"prefactor_THz": 70.0, "log10_of_the_rate_per_second": {"r²SCAN": -5.4, "HSE06": -5.8, "DD-PBE0": -6.0, "HISS": -7.5, "HSE06, relaxed": -5.7}, "range_in_decades": 2.1}, "250 °C": {"prefactor_THz": 71.0, "log10_of_the_rate_per_second": {"r²SCAN": 0.1, "HSE06": -0.1, "DD-PBE0": -0.3, "HISS": -1.3, "HSE06, relaxed": -0.1}, "range_in_decades": 1.5}, "400 °C": {"prefactor_THz": 72.0, "log10_of_the_rate_per_second": {"r²SCAN": 3.2, "HSE06": 3.0, "DD-PBE0": 2.9, "HISS": 2.0, "HSE06, relaxed": 3.0}, "range_in_decades": 1.1}}}, {"hop": "the vacancy moves", "saddles_on_the_way": 2, "film's_change": {"furthest_move": "O by 1.80 Å", "move_over_0.5_Å": "6 O and 3 Zn", "bonds_broken": "1 Ga–O, 2 Sn–O and 5 Zn–O", "bonds_made": "2 Sn–O and 4 Zn–O"}, "saddle": {"its_unstable_mode_moves_most": "O", "moving_O's_metals": "Zn at 1.97 Å (5 O), Sn at 1.99 Å (5 O), Zn at 2.25 Å (5 O)", "atoms_within_3.5_Å_of_the_moving_O_xyz": "O 0.00 0.00 0.00; Zn -1.83 -0.33 0.63; Sn 0.10 1.44 -1.37; Zn 1.98 -1.01 -0.35; O 2.01 0.66 -1.47; Zn -0.68 -1.61 -1.89; O -1.98 1.80 -0.48; O -2.34 -0.96 -1.33; O 1.66 -2.09 1.27; O -1.38 -1.86 1.90; O 1.04 0.21 3.05; Sn 1.17 1.98 2.32; O 0.01 -3.15 -0.90; Sn -0.10 -3.11 1.12; O -1.09 1.44 -2.98; O 0.55 -1.18 -3.24", "imaginary_wavenumber_cm⁻¹": 115}, "end": {"metals_about_the_emptied_site": "Sn2Zn"}, "end_over_the_start_eV": {"r²SCAN": 1.15, "HSE06": 1.26, "DD-PBE0": 1.28, "HISS": 1.39, "HSE06, relaxed": 1.25}, "barrier_eV": {"r²SCAN": 1.55, "HSE06": 1.69, "DD-PBE0": 1.72, "HISS": 1.89, "HSE06, relaxed": 1.69}, "barrier's_range_across_methods": {"eV": 0.34, "percent_of_their_mean": 20}, "zero-point_change_eV": -0.05, "rates": {"100 °C": {"prefactor_THz": 350.0, "log10_of_the_rate_per_second": {"r²SCAN": -6.4, "HSE06": -8.3, "DD-PBE0": -8.7, "HISS": -11.0, "HSE06, relaxed": -8.2}, "range_in_decades": 4.6}, "250 °C": {"prefactor_THz": 320.0, "log10_of_the_rate_per_second": {"r²SCAN": -0.5, "HSE06": -1.8, "DD-PBE0": -2.1, "HISS": -3.7, "HSE06, relaxed": -1.7}, "range_in_decades": 3.3}, "400 °C": {"prefactor_THz": 300.0, "log10_of_the_rate_per_second": {"r²SCAN": 2.9, "HSE06": 1.8, "DD-PBE0": 1.6, "HISS": 0.3, "HSE06, relaxed": 1.9}, "range_in_decades": 2.5}}}, {"hop": "the vacancy moves", "saddles_on_the_way": 2, "at_the_highest": "a rearrangement on the way", "film's_change": {"furthest_move": "O by 2.11 Å", "move_over_0.5_Å": "6 O, 2 Zn and 1 Ga", "bonds_broken": "1 Ga–O, 1 Sn–O and 6 Zn–O", "bonds_made": "2 Ga–O and 4 Zn–O"}, "saddle": {"its_unstable_mode_moves_most": "Zn", "moving_O's_metals": "Zn at 1.93 Å (5 O), Sn at 1.96 Å (6 O), Ga at 2.34 Å (5 O)", "atoms_within_3.5_Å_of_the_moving_O_xyz": "O 0.00 0.00 0.00; Zn -1.45 -1.10 -0.63; Sn 0.08 0.81 1.79; Ga -0.31 1.55 -1.72; O -0.83 0.01 -2.46; O 1.87 1.63 1.12; Zn 2.33 -1.25 -0.87; O -1.88 1.96 -0.82; O -1.89 0.20 2.40; O -1.40 -2.60 0.98; O 1.54 -2.73 0.07; O 1.50 -0.45 2.81; O 1.36 2.43 -1.66; O -0.69 2.74 1.61; O -0.92 -2.45 -1.99; Zn 2.25 -1.91 1.76; O 2.56 -0.04 -2.29", "imaginary_wavenumber_cm⁻¹": 55}, "end": {"metals_about_the_emptied_site": "Ga2Zn"}, "end_over_the_start_eV": {"r²SCAN": 1.42, "HSE06": 1.45, "DD-PBE0": 1.47, "HISS": 1.59, "HSE06, relaxed": 1.44}, "barrier_eV": {"r²SCAN": 1.59, "HSE06": 1.6, "DD-PBE0": 1.61, "HISS": 1.69, "HSE06, relaxed": 1.59}, "barrier's_range_across_methods": {"eV": 0.1, "percent_of_their_mean": 6}, "zero-point_change_eV": -0.02, "rates": {"100 °C": {"prefactor_THz": 19.0, "log10_of_the_rate_per_second": {"r²SCAN": -8.2, "HSE06": -8.3, "DD-PBE0": -8.4, "HISS": -9.5, "HSE06, relaxed": -8.2}, "range_in_decades": 1.3}, "250 °C": {"prefactor_THz": 19.0, "log10_of_the_rate_per_second": {"r²SCAN": -2.0, "HSE06": -2.1, "DD-PBE0": -2.2, "HISS": -3.0, "HSE06, relaxed": -2.0}, "range_in_decades": 1.0}, "400 °C": {"prefactor_THz": 19.0, "log10_of_the_rate_per_second": {"r²SCAN": 1.4, "HSE06": 1.3, "DD-PBE0": 1.2, "HISS": 0.7, "HSE06, relaxed": 1.4}, "range_in_decades": 0.7}}}]}, {"charge": "0", "start": {"vacant_O_site_in_the_perfect_film": {"its_metals_(and_how_many_O_each_has)": "Ga at 1.89 Å (5 O), Ga at 1.92 Å (5 O), Sn at 2.13 Å (6 O)", "Bader_charge_e": -1.32, "electron's_potential_energy_over_the_mean_at_O_eV": -0.63}, "trapped_electrons": {"of_the_highest_filled_level": "Ga with 4 O has 25% (and gains 0.76 e), Sn with 5 O has 11% (and gains 0.47 e)", "closest_of_those_metals": "Ga–Sn at 3.03 Å, against 3.45 in the perfect film"}}, "search": "15 relaxations at neighbouring places, 18 NEBs and 19 saddles", "ionising": "It can give electrons to the conduction band. In r²SCAN the lowest such way found has its top 0.45 eV over the start. That is only an upper bound, and has no rate, since the band lies well over its true edge at this k-point. That way is lower than any hop that was found at this charge, so in r²SCAN it would probably ionise first.", "hops": [{"hop": "the vacancy moves", "saddles_on_the_way": 4, "at_the_highest": "a rearrangement on the way", "film's_change": {"furthest_move": "O by 2.31 Å", "move_over_0.5_Å": "6 O, 2 Ga, 1 Sn and 2 Zn", "bonds_broken": "1 Ga–O, 2 Sn–O and 5 Zn–O", "bonds_made": "1 Ga–O, 1 Sn–O and 4 Zn–O"}, "saddle": {"its_unstable_mode_moves_most": "O", "moving_O's_metals": "Sn at 1.99 Å (5 O), Zn at 2.00 Å (4 O), Sn at 2.09 Å (5 O)", "atoms_within_3.5_Å_of_the_moving_O_xyz": "O 0.00 0.00 0.00; Sn 0.14 1.96 -0.30; Zn -0.45 0.10 1.95; Sn 0.34 -0.99 -1.82; O -0.07 1.22 -2.27; O 0.38 -1.63 2.05; O 0.32 1.98 1.81; O -1.81 2.10 -0.02; O 2.18 -0.01 -2.01; Ga -2.73 0.74 -0.92; Zn 1.82 -2.22 0.95; O 1.17 -2.69 -0.98; O 3.12 0.58 1.11", "imaginary_wavenumber_cm⁻¹": 106}, "end": {"trapped_electrons": {"of_the_highest_filled_level": "Ga with 3 O has 16% (and gains 0.53 e), Sn with 4 O has 14% (and gains 0.67 e)", "closest_of_those_metals": "Ga–Sn at 2.60 Å, against 3.10 in the perfect film"}, "metals_about_the_emptied_site": "Sn2Zn"}, "end_over_the_start_eV": {"r²SCAN": -0.12, "HSE06": -0.23, "DD-PBE0": -0.27, "HISS": -0.51, "HSE06, relaxed": -0.23}, "barrier_eV": {"r²SCAN": 0.77, "HSE06": 0.73, "DD-PBE0": 0.73, "HISS": 0.67, "HSE06, relaxed": 0.72}, "barrier's_range_across_methods": {"eV": 0.11, "percent_of_their_mean": 15}, "repeats": [{"method": "Exact exchange with RPA correlation in our DFT code, on r²SCAN's orbitals, with a screening cutoff of 200 eV and at the same k-point and structures. The program warns of so coarse a mesh, but in one InGaZnO₄ cell a 2×2×2 one moved a level and two barriers by under 0.01 eV (about 1% of a barrier).", "barrier_eV": 0.86}], "zero-point_change_eV": 0.02, "rates": {"100 °C": {"prefactor_THz": 8.0, "log10_of_the_rate_per_second": {"r²SCAN": 2.4, "HSE06": 3.1, "DD-PBE0": 3.1, "HISS": 3.9, "HSE06, relaxed": 3.1}, "range_in_decades": 1.4}, "250 °C": {"prefactor_THz": 9.8, "log10_of_the_rate_per_second": {"r²SCAN": 5.5, "HSE06": 6.0, "DD-PBE0": 6.0, "HISS": 6.5, "HSE06, relaxed": 6.0}, "range_in_decades": 1.0}, "400 °C": {"prefactor_THz": 11.0, "log10_of_the_rate_per_second": {"r²SCAN": 7.2, "HSE06": 7.6, "DD-PBE0": 7.6, "HISS": 8.0, "HSE06, relaxed": 7.6}, "range_in_decades": 0.8}}}], "notes": ["The search went on past any minimum in which its electrons stayed on the same two metals, or in the same lone pair of a Sn, Sb or Ge, and counted that as its own site."]}], "note_on_the_runs": "A run of rough relaxations has up to four, with the time of all and the steps of the longest.", "run_times": ["rough r²SCAN relaxations of a search, in our DFT code, 7 runs (164 atoms): 401 to 1,669 s each on 4 vCPUs (AMD EPYC, Intel Xeon).", "rough r²SCAN bands, with their saddles and descents, in our DFT code, 43 runs (164 atoms): 223 to 3,732 s each on 4 vCPUs (AMD EPYC, Intel Xeon).", "r²SCAN saddle search and single point, in our DFT code, 5 runs (164 atoms): 253 to 573 s each on 8 vCPUs (AMD EPYC, Intel Xeon).", "single points in HSE06, DD-PBE0, HISS, with the search for lower states, in our DFT code, 8 runs (164 atoms): 678 to 1,738 s each on 16 vCPUs (AMD EPYC, Intel Xeon).", "HSE06 saddle search and single point, in our DFT code, 4 runs (164 atoms): 993 to 2,265 s each on 16 vCPUs (Intel Xeon).", "r²SCAN relaxation and single point, in our DFT code, 4 runs (164 atoms): 194 to 240 s each on 8 vCPUs (AMD EPYC).", "HSE06 relaxation and single point, in our DFT code, 4 runs (164 atoms): 442 to 634 s each on 16 vCPUs (AMD EPYC).", "the whole cell's rough r²SCAN force constants, by finite differences, in our DFT code, 8 runs (164 atoms): 169 to 231 s each on one H100.", "single point with r²SCAN, then the RPA, in our DFT code, 4 runs (164 atoms): 86 to 88 s each on one H100.", "single points in r²SCAN, HSE06, DD-PBE0, HISS, with the search for lower states, in our DFT code, 4 runs (164 atoms): 43 to 61 s each on one H100."]}